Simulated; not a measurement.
{"property": "how strain changes a point defect's energies", "host": "wurtzite AlN", "formula": "AlN", "defect": "Hf on a site of Al", "symbol": "Hf_Al", "method": "Plane-wave PAW DFT, in a supercell of 300 sites with one k-point at Γ, Gaussian smearing of 0.01 eV and no symmetry, at 0 K and without vibrations, dispersion or spin–orbit coupling. Each charge starts from its own lowest site, structure and spin, which a search of many sites, rebonded shapes and random moves had found in r²SCAN and HSE06, without strain and with an older build. HSE06 relaxed the atoms to 0.005 eV/Å without strain, and to 0.01 at each strain of the series. DD-r²SCAN and r²SCAN each moved the atoms again, without strain. Each method has its own lattice and elastic constants, and its cutoff's middle is 510 eV in HSE06, 570 eV in DD-r²SCAN and 570 eV in r²SCAN. DD-r²SCAN is a dielectric-dependent global hybrid on r²SCAN, whose 23.6% of exact exchange is the inverse of r²SCAN's optical permittivity. G₀W₀ gives only the slope of the host's gap, on r²SCAN's orbitals and lattice and among 6×6×2 k-points, and warned that its gap or screening isn't converged. Each relaxed cell was searched for lower electronic states, with an open shell's net spin held. A strained one starts from the unstrained structure and magnetic order, so another form may come lower under strain. Dipoles come from the stress less the perfect supercell's, averaged over the defect's own symmetry. Charged formation energies have Kumagai and Oba's correction, with r²SCAN's static permittivity and its slope in the strain. Their dipoles take the band edge's own slope, in place of the program's estimated offset.", "known_error": "Against measurements, and as a share of their mean size, HSE06 missed the volumes of 12 dopants in Si, Ge, GaAs and diamond by 20% on average, the pressure shifts of 16 levels in Si, Ge, GaAs and InP by 19%, and the traceless dipoles of 6 defects in Si and diamond by 26%, with every clear sign right. Most of those levels' shifts are largely the band's own. No other host was checked, and so no oxide or nitride.", "definitions": "Strain and stress are positive in tension. The conventional cell's a lies along x and its b in the plane of x and y, and tensors are listed as xx, yy, zz, yz, xz and xy. The elastic dipole is minus the formation energy's slope in the strain, with the atoms' chemical potentials fixed. The relaxation volume is that energy's slope in the pressure, where 1 Å³ is 6.24 meV/GPa. It's the crystal's change of volume at a fixed number of sites. An atom's listed neighbours are only its nearest, and may leave out bonds that are over about a tenth longer. A charged defect's values depend on where its electrons go, and have the Fermi level tied to the valence band's top unless they name the conduction band. Where a strain splits either edge, dipoles and slopes take its mean, while the series takes the highest valence state and the lowest conduction one. Under biaxial strain the crystal is a film on the named plane with a free face, and under uniaxial stress a bar along the named direction with free sides, both by linear elasticity. Slopes are for the printed orientation under each equivalent plane or direction. The series takes at each sign the one that lowers the energy most, as if the defect could turn. Each charge is oriented and turned by itself, so the difference of two charges' printed slopes needn't be a level's. The values hold only for the printed form and its copies under the host's symmetry. Any form on an unlike site or along an unlike bond (basal instead of along c, or the reverse) wasn't strained, though it can lie close in energy and have slopes of the other sign.", "notes": ["At the charge -1: Another spin lay close in the search, so the spin is uncertain."], "host_crystal": {"space_group": "P6_3mc", "a_b_c_Å": {"HSE06": [3.105, 3.105, 4.968], "DD-r²SCAN": [3.094, 3.094, 4.951], "r²SCAN": [3.107, 3.107, 4.979]}, "volume_per_atom_Å3": {"HSE06": 10.37, "DD-r²SCAN": 10.26, "r²SCAN": 10.41}, "bulk_modulus_GPa": {"HSE06": 212, "DD-r²SCAN": 220, "r²SCAN": 210}, "elastic_constants_in_HSE06_GPa": {"C11": 406, "C12": 140, "C13": 110, "C33": 381, "C44": 123, "C66": 133}, "band_gap_eV": {"HSE06": 5.62, "DD-r²SCAN": 6.79, "r²SCAN": 4.91}, "gap_under_pressure_meV_per_GPa": {"HSE06": 43.7, "DD-r²SCAN": 43.8, "r²SCAN": 42.1, "G₀W₀": 47.5}, "dipole_to_add_per_unit_charge_for_the_conduction_band_in_HSE06_eV": [12.2, 12.2, 4.4, 0.0, 0.0, 0.0]}, "states": [{"charge": 1, "net_spin_μB": 0, "structure_in_HSE06": {"point_group_within_0.1_Å": "3m", "in_words": "One Hf has 4 N at 2.02 to 2.04 Å, and lies on a site of Al, which in the perfect crystal has 4 neighbours at a mean 1.89 Å.", "nearest_atoms_Å": ["Hf 0.00 0.00 0.00", "N 1.68 -0.97 -0.56", "N -1.68 -0.97 -0.56", "N 0.00 1.94 -0.56", "N 0.00 0.00 2.04"]}, "Bader_charges_and_volumes_in_HSE06": "Hf +2.38 e and 11.2 Å³; the perfect host's Al +2.48 e and 3.7 Å³; the perfect host's N -2.48 e and 17.0 Å³", "elastic_dipole_eV": {"HSE06": [9.1, 9.1, 12.8, 0.0, 0.0, 0.0], "DD-r²SCAN": [9.5, 9.5, 13.2, 0.0, 0.0, 0.0], "r²SCAN": [8.9, 8.9, 13.0, 0.0, 0.0, 0.0]}, "relaxation_volume_Å3": {"HSE06": 7.9, "DD-r²SCAN": 7.9, "r²SCAN": 8.0}, "relaxation_volume_with_the_Fermi_level_at_the_conduction_band_Å3": {"HSE06": 14.9, "DD-r²SCAN": 14.9, "r²SCAN": 14.7}, "slopes_of_the_formation_energy": {"meV_per_%_of_biaxial_strain": {"(0 0 1)": {"HSE06": -108, "DD-r²SCAN": -116, "r²SCAN": -106}}, "meV_per_%_of_strain_under_uniaxial_stress": {"[1 0 0], [1 1 0], [0 1 0]": {"HSE06": -38, "DD-r²SCAN": -41, "r²SCAN": -38}}}}, {"charge": 0, "net_spin_μB": 1, "structure_in_HSE06": {"point_group_within_0.04_Å": "m", "in_words": "One Hf has 4 N at 2.03 to 2.12 Å, and lies 0.16 Å from a site of Al, which in the perfect crystal has 4 neighbours at a mean 1.89 Å. The largest moments, in μB, are 0.34 on Hf.", "nearest_atoms_Å": ["Hf 0.00 0.00 0.00", "N -1.74 0.83 -0.61", "N 1.74 0.83 -0.61", "N 0.00 -0.16 2.10", "N 0.00 -2.06 -0.51"]}, "Bader_charges_and_volumes_in_HSE06": "Hf +2.04 e and 12.8 Å³", "elastic_dipole_eV": {"HSE06": [12.8, 14.2, 11.1, 0.1, 0.0, 0.0], "DD-r²SCAN": [13.2, 14.7, 11.8, 0.2, 0.0, 0.0], "r²SCAN": [12.4, 13.9, 11.5, 0.2, 0.0, 0.0]}, "relaxation_volume_Å3": {"HSE06": 9.5, "DD-r²SCAN": 9.6, "r²SCAN": 9.6}, "slopes_of_the_formation_energy": {"meV_per_%_of_biaxial_strain": {"(0 0 1)": {"HSE06": -206, "DD-r²SCAN": -213, "r²SCAN": -199}}, "meV_per_%_of_strain_under_uniaxial_stress": {"[1 0 0]": {"HSE06": -64, "DD-r²SCAN": -66, "r²SCAN": -61}, "[1 1 0], [0 1 0]": {"HSE06": -78, "DD-r²SCAN": -81, "r²SCAN": -76}}}}, {"charge": -1, "net_spin_μB": 2, "structure_in_HSE06": {"point_group_within_0.04_Å": "m", "in_words": "One Hf has 4 N at 2.06 to 2.19 Å and 4 Al at 2.90 Å, and lies 0.29 Å from a site of Al, which in the perfect crystal has 4 neighbours at a mean 1.89 Å. The host's other largest moves are N by 0.32 Å and N by 0.32 Å. The largest moments, in μB, are 0.72 on Hf, 0.14 on Al and 0.14 on Al.", "nearest_atoms_Å": ["Hf 0.00 0.00 0.00", "N -1.58 -1.23 -0.46", "N 0.28 1.99 -0.46", "N 0.16 -0.09 2.18", "N 1.86 -1.07 -0.42", "Al -2.89 -0.04 0.22", "Al -1.45 -1.00 -2.30", "Al -1.41 2.52 0.22", "Al 0.14 1.76 -2.30"]}, "Bader_charges_and_volumes_in_HSE06": "Hf +1.68 e and 14.3 Å³", "elastic_dipole_eV": {"HSE06": [21.0, 21.1, 4.7, 0.5, -0.9, 0.1], "DD-r²SCAN": [21.8, 21.8, 4.7, 0.5, -0.9, 0.0], "r²SCAN": [20.5, 20.5, 4.9, 0.6, -1.0, 0.0]}, "relaxation_volume_Å3": {"HSE06": 11.2, "DD-r²SCAN": 11.2, "r²SCAN": 11.2}, "relaxation_volume_with_the_Fermi_level_at_the_conduction_band_Å3": {"HSE06": 4.2, "DD-r²SCAN": 4.2, "r²SCAN": 4.4}, "slopes_of_the_formation_energy": {"meV_per_%_of_biaxial_strain": {"(0 0 1)": {"HSE06": -393, "DD-r²SCAN": -410, "r²SCAN": -383}}, "meV_per_%_of_strain_under_uniaxial_stress": {"[1 0 0], [0 1 0]": {"HSE06": -139, "DD-r²SCAN": -146, "r²SCAN": -136}, "[1 1 0]": {"HSE06": -141, "DD-r²SCAN": -146, "r²SCAN": -137}}}}], "levels": [{"transition": "(+1/0)", "above_the_valence_band_eV": {"HSE06": 4.93, "DD-r²SCAN": 5.45, "r²SCAN": 4.32}, "growth_of_its_distance_from_the_valence_band_meV_per_GPa": {"HSE06": 10, "DD-r²SCAN": 10, "r²SCAN": 10}, "growth_of_its_distance_from_the_conduction_band_meV_per_GPa": {"HSE06": 34, "DD-r²SCAN": 34, "r²SCAN": 32}}, {"transition": "(0/-1)", "above_the_valence_band_eV": {"HSE06": 5.44, "DD-r²SCAN": 6.02, "r²SCAN": 4.88}, "growth_of_its_distance_from_the_valence_band_meV_per_GPa": {"HSE06": 11, "DD-r²SCAN": 10, "r²SCAN": 10}, "growth_of_its_distance_from_the_conduction_band_meV_per_GPa": {"HSE06": 33, "DD-r²SCAN": 34, "r²SCAN": 32}}], "agreement_of_the_methods": "Each of the defect's volumes and slopes has 3 methods. Of the 17 that aren't close to zero, they agree on every sign, and their range is a median 6% of the largest size. They agree on the order of the charges' volumes.", "series_in_HSE06": {"hydrostatic_pressure": {"volume_change_%": [-1.5, 0.0, 1.5], "pressure_GPa": [3.27, 0.0, -3.08], "band_gap_eV": [5.761, 5.623, 5.485], "charge_+1": {"change_in_formation_energy_meV": [160, 0, -155], "the_same_at_the_conduction_band_meV": [298, 0, -292], "mean_distance_from_Hf_to_its_4_nearest_N_Å": [2.019, 2.025, 2.031]}, "charge_0": {"change_in_formation_energy_meV": [192, 0, -187], "mean_distance_from_Hf_to_its_4_nearest_N_Å": [2.063, 2.069, 2.075]}, "charge_-1": {"change_in_formation_energy_meV": [224, 0, -221], "mean_distance_from_Hf_to_its_4_nearest_N_Å": [2.115, 2.124, 2.132]}, "(+1/0)_above_the_valence_band_eV": [4.958, 4.927, 4.894], "(0/-1)_above_the_valence_band_eV": [5.472, 5.439, 5.405]}, "biaxial_strain_on_(0 0 1)": {"strain_%": [-2.0, -1.0, 0.0, 1.0, 2.0], "stress_GPa": [-10.51, -5.05, 0.0, 4.65, 8.92], "volume_change_per_unit_strain": 1.42, "band_gap_eV": [6.014, 5.84, 5.623, 5.405, 5.189], "rise_of_the_valence_top_beyond_its_mean_slope_meV": [28, -2, 0, -4, -15], "charge_+1": {"change_in_formation_energy_meV": [231, 102, 0, -114, -237], "the_same_at_the_conduction_band_meV": [623, 320, 0, -332, -671], "mean_distance_from_Hf_to_its_4_nearest_N_Å": [2.009, 2.017, 2.025, 2.034, 2.043]}, "charge_0": {"change_in_formation_energy_meV": [392, 201, 0, -210, -424], "mean_distance_from_Hf_to_its_4_nearest_N_Å": [2.047, 2.057, 2.069, 2.081, 2.094]}, "charge_-1": {"change_in_formation_energy_meV": [754, 395, 0, -389, -769], "mean_distance_from_Hf_to_its_4_nearest_N_Å": [2.1, 2.112, 2.124, 2.135, 2.148]}, "(+1/0)_above_the_valence_band_eV": [5.087, 5.026, 4.927, 4.831, 4.739], "(0/-1)_above_the_valence_band_eV": [5.801, 5.632, 5.439, 5.26, 5.094]}, "uniaxial_stress_along_[1 0 0]_unless_another_is_named": {"strain_%": [-1.0, 0.0, 1.0], "stress_GPa": [-3.53, 0.0, 3.35], "volume_change_per_unit_strain": 0.51, "band_gap_eV": [5.698, 5.623, 5.544], "charge_+1": {"change_in_formation_energy_meV": [36, 0, -41], "the_same_at_the_conduction_band_meV": [111, 0, -120], "mean_distance_from_Hf_to_its_4_nearest_N_Å": [2.022, 2.025, 2.028]}, "charge_0": {"direction": ["[1 0 0]", null, "[1 1 0]"], "change_in_formation_energy_meV": [62, 0, -80], "mean_distance_from_Hf_to_its_4_nearest_N_Å": [2.064, 2.069, 2.073]}, "charge_-1": {"direction": ["[1 0 0]", null, "[1 1 0]"], "change_in_formation_energy_meV": [135, 0, -140], "mean_distance_from_Hf_to_its_4_nearest_N_Å": [2.12, 2.124, 2.128]}, "(+1/0)_above_the_valence_band_eV": [4.953, 4.927, 4.888], "(0/-1)_above_the_valence_band_eV": [5.512, 5.439, 5.38]}}, "run_times": ["HSE06 relaxation and search for lower states of the perfect supercell, in the DFT code (300 atoms): 30 s on one H100.", "HSE06 relaxation and search for lower states, in the DFT code, 2 runs (300 atoms): 36 to 41 s each on one H200.", "HSE06 relaxations and searches for lower states under strain of the perfect supercell, in the DFT code, 4 runs (300 atoms): 50 to 97 s each on one H200.", "HSE06 relaxations and searches for lower states under strain, in the DFT code, 3 runs (300 atoms): 228 to 231 s each on one H200.", "HSE06 relaxation and search for lower states, in the DFT code (300 atoms): 36 s on one H100.", "DD-r²SCAN relaxation and search for lower states of the perfect supercell, in the DFT code (300 atoms): 43 s on one H200.", "DD-r²SCAN relaxation and search for lower states, in the DFT code, 3 runs (300 atoms): 48 to 59 s each on one H200.", "r²SCAN relaxation and search for lower states of the perfect supercell, in the DFT code (300 atoms): 66 s on 16 vCPUs (AMD EPYC).", "r²SCAN relaxation and search for lower states, in the DFT code, 3 runs (300 atoms): 145 to 239 s each on 16 vCPUs (AMD EPYC)."]}